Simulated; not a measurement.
{"formula": "Ta3CoGa2C", "space_group": "Fd-3m", "property": "a calculation that gave no result", "of": {"calculation": "magnetocrystalline anisotropy", "settings": {"functional": "r2SCAN", "self-consistent": false}}, "method": {"name": "magnetocrystalline anisotropy, for the crystal as relaxed in r²SCAN", "program": "dft"}, "caution": "The crystal's structure or ground state is in some doubt; see the notes after the results.", "structure": {"origin_choice": 2, "cell": {"a": 11.503}, "sites": [["Ta", "48f", 0.4349, 0.125, 0.125], ["Co", "16c", 0, 0, 0], ["Ga", "32e", 0.2079, 0.2079, 0.2079], ["C", "16d", 0.5, 0.5, 0.5]], "relaxed_in": "r²SCAN", "starting_structure": "a guess, made by putting other elements into another crystal's structure, and relaxing or resizing it with learned potentials"}, "ground_state": {"method": "r²SCAN", "program": "dft", "energy_above_hull_meV_per_atom": 0, "magnetic_order": "antiferromagnetic", "kind_of_order_is_decided_in_this_method": false}, "notes_on_the_results": {"notes": ["The anisotropy is not settled, since the spins' response to spin–orbit coupling comes out unstable. An unstable response may be the method's fault, or the calculated collinear order may be no minimum.", "The remaining notes are on the crystal's structure and ground state.", "The magnetic order is undecided, since the lowest states are too close to rank with confidence. Only some starts reach its moments, and DFT often gives such a metal moments that the real one lacks, so this one's may not be real."]}, "run_times": {"this_calculation": ["r²SCAN single point with force-theorem magnetic anisotropy, stopped by an error, 3 runs (28 atoms, 5×5×5 k-mesh, spin-polarised): 2.8 to 6.0 min each on 16 vCPUs (AMD EPYC), summing to 12 min."]}}